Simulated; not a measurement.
{"property": "local vibrational modes of a defect", "host": "silicon", "formula": "Si", "defect": "S on a site of Si paired with an interstitial C", "symbol": "S_Si–C_i", "charge": "+1", "space_group_of_the_host": "Fd-3m", "series": ["Local modes of an interstitial C paired with another defect, in silicon", "Local modes of S_Si–C_i in silicon, by charge", "Local modes of S_Si–C_i(+1) across hosts"], "method": "Every value is calculated by DFT, and not measured, in the plane-wave PAW program VASP 6.6.1, and is in the meta-GGA r²SCAN unless it's under another method's name. The cell has 216 sites, on the lattice of r²SCAN in our DFT code, with one mean-value k-point, a cutoff of 500 eV and the PAW files C_GW_new, S_GW and Si. Its charge has a uniform background, and its forces no correction for that. Each run began with a rough one in PBEsol, from neutral atoms, whose mismatch in charge can set off a BRMIX warning there. The form and spin that it starts from were the lowest at this charge in HSE06, in a search of many sites, shapes and spins in our DFT code, on an earlier build, in which this charge is stable for some Fermi levels. That leaves out states whose carrier spreads into the host's bands. Such a search misses a lower form in about 4% of cases. r²SCAN relaxed that start, and moved each light atom (S#2 and C#1) by ±0.02 Å along three axes. The other force constants began as the perfect supercell's in r²SCAN, with guessed springs for new bonds. Those that a local mode needs were then calculated, by further moves along it, until at least 95% of it lay along calculated moves. That analysis is by our own code. To compare methods, r²SCAN, the screened hybrid HSE06 and the GGAs PBEsol and RPBE were each set to relax the defect in a cell of 64 sites with one k-point, and to move it there along the highest of those modes, up to three (only the highest of a degenerate set), allowing for a small change in their shape. All keep that one lattice. Each method's own would change its values. There is no dispersion term, spin–orbit coupling, temperature or zero-point expansion of the lattice.", "lab_check": "For modes of heavier atoms, r²SCAN passed a check against 45 measured lines in semiconductors, with none in an oxide. It found no mode for one. Its harmonic values of the rest were 2.0% off on average and 9% at worst, and its changes between defects in one host were 8% off, with the right sign in 269 of the 270 that were over 3%. HSE06 was about 2% off, and PBEsol and RPBE 3 to 4% too low. Over both H and heavier atoms, 45 isotope shifts were 4.6% off. Most of the measured lines were read in abstracts, reviews and tables, and no mode in a gap of the host's bands was among them.", "known_error": "In four defects in silicon, a 2×2×2 k-mesh changed the local modes in this cell by at most 1.3%. But it changed the two of H beside Pt by 6% and 25%, and H beside Ag didn't converge on it, so a defect with a deep level and a soft bond can be much further off. Harder PAW files at 950 eV changed 115 defects' modes by 0.5% on average and 7% at most. Moving every atom changed three defects' by at most 0.2%. A mode near a band's edge can count as local in one cell and not in another, and one can be missed if it's weakly localised, above all in a gap, or if it lies mostly on a displaced neighbour. Under 1,000 cm⁻¹ HSE06's values, which come from its forces, are now and then rough. ", "definitions": "A local mode here lies outside the perfect crystal's phonon bands (over 1% above their top, or in a gap and 2.5% clear of them), and has at least 30% of its kinetic energy on the light atoms and their neighbours. The defect's other atoms may have modes of their own, which are given apart, and only where they were calculated and lie over 2% above the bands. The point group is that of the atoms within about 3 Å of the defect, to 0.05 Å. Modes that it makes degenerate are given as one, at their mean, since the cell's shape and its k-points can split them, and can lower the point group too. Wavenumbers are harmonic unless they're called anharmonic, and are for each element's commonest isotope. Whether a mode shows in infrared absorption or Raman scattering isn't calculated. A light atom's force constants and own wavenumbers are with every other atom held, along its three principal axes, and aren't lines of a spectrum. Its quartiles are those of the wavenumbers among which its kinetic energy along that axis is shared once all atoms move. Inside the host's bands these are rough, since they rest mostly on the perfect crystal's force constants, and are no sharp lines. A small v is a vacancy.", "notes": ["In the search this charge was not stable in r²SCAN, so it may not occur in equilibrium."], "structure_in_r²SCAN": {"shape": "One C lies 0.88 Å from a 4-fold site of Si, with 1 S at 1.74 Å and 2 Si at 1.88 Å. One S lies 0.91 Å from a 4-fold site of Si, with 1 C at 1.74 Å and 3 Si at 2.26 to 2.83 Å. Those two atoms are 1.74 Å apart.", "point_group": "Cs", "atoms_Å": {"C#1": "0.000 0.000 0.000", "S#2": "-0.211 0.229 1.710", "Si#3": "1.262 -1.255 -0.620", "Si#4": "-1.227 1.228 -0.735", "Si#5": "1.530 1.418 2.519", "Si#6": "-1.408 -1.516 2.512"}, "largest_force_left_eV/Å": 0.009}, "electrons_in_r²SCAN": {"net_spin_μB": 1, "moments_in_the_atoms'_spheres_μB": {"C#1": 0.34}, "least_gap_within_one_spin_at_the_k_point_eV": 0.36, "energies_of_other_net_spins_above_it_unrelaxed_with_64_sites_and_one_k_point_eV": {"3 μB": 1.27}}, "top_of_the_host's_phonon_bands_in_r²SCAN": "519 cm⁻¹, from the force constants of a perfect cell of 216 sites.", "local_modes": [{"r²SCAN_wavenumber_cm⁻¹": 847, "degeneracy": 1, "lies": "63% above the host's phonon bands", "shares_of_its_kinetic_energy": {"C#1": 0.81, "S#2": 0.1, "Si#3": 0.07, "Si#4": 0.02}, "moves_for_a_longest_of_1": {"C#1": "-0.55 0.55 0.63", "S#2": "0.03 -0.03 -0.21", "Si#3": "0.13 -0.13 -0.05", "Si#4": "0.08 -0.07 0.02"}, "changes_of_bonds_with_those_moves": {"C#1–S#2": -0.98, "C#1–Si#3": 1.13, "C#1–Si#4": -0.57}, "direction_of_C#1's_move": "4° from a ⟨111⟩ direction", "isotopes_in_r²SCAN": [{"change": "³⁴S in place of ³²S at S#2", "wavenumber_cm⁻¹": 844, "shift_cm⁻¹": -2.4}, {"change": "¹³C in place of ¹²C at C#1", "wavenumber_cm⁻¹": 820, "shift_cm⁻¹": -26.8}, {"change": "³⁰Si in place of ²⁸Si at Si#3", "wavenumber_cm⁻¹": 845, "shift_cm⁻¹": -1.9}], "by_method_with_64_sites_and_one_k_point_cm⁻¹": {"r²SCAN": 851, "HSE06": 867, "PBEsol": 858, "RPBE": 845}, "methods'_range_as_%_of_their_mean": 2.6}, {"r²SCAN_wavenumber_cm⁻¹": 786, "degeneracy": 1, "lies": "51% above the host's phonon bands", "shares_of_its_kinetic_energy": {"C#1": 0.8, "S#2": 0.09, "Si#4": 0.09, "Si#3": 0.02}, "moves_for_a_longest_of_1": {"C#1": "0.46 -0.45 0.76", "S#2": "0.01 -0.02 -0.21", "Si#3": "-0.07 0.07 -0.01", "Si#4": "-0.14 0.15 -0.07"}, "changes_of_bonds_with_those_moves": {"C#1–S#2": -0.84, "C#1–Si#3": -0.46, "C#1–Si#4": 1.11}, "direction_of_C#1's_move": "14° from a ⟨111⟩ direction", "isotopes_in_r²SCAN": [{"change": "³⁴S in place of ³²S at S#2", "wavenumber_cm⁻¹": 784, "shift_cm⁻¹": -2.2}, {"change": "¹³C in place of ¹²C at C#1", "wavenumber_cm⁻¹": 761, "shift_cm⁻¹": -24.5}, {"change": "³⁰Si in place of ²⁸Si at Si#4", "wavenumber_cm⁻¹": 784, "shift_cm⁻¹": -2.3}], "by_method_with_64_sites_and_one_k_point_cm⁻¹": {"r²SCAN": 781, "HSE06": 792, "PBEsol": 779, "RPBE": 770}, "methods'_range_as_%_of_their_mean": 2.8}], "light_atoms_in_r²SCAN": [{"atom": "S#2", "neighbours_Å": {"C#1": 1.738, "Si#5": 2.258, "Si#6": 2.263}, "principal_axes": [{"axis": "-0.07 0.09 0.99", "force_constant_eV/Å²": 23.8, "own_wavenumber_cm⁻¹": 450, "quartiles_cm⁻¹": [190, 330, 450]}, {"axis": "0.72 0.70 -0.01", "force_constant_eV/Å²": 12.0, "own_wavenumber_cm⁻¹": 319, "quartiles_cm⁻¹": [190, 330, 400]}, {"axis": "0.70 -0.71 0.11", "force_constant_eV/Å²": 4.03, "own_wavenumber_cm⁻¹": 185, "quartiles_cm⁻¹": [130, 150, 220]}]}, {"atom": "C#1", "neighbours_Å": {"S#2": 1.738, "Si#3": 1.884, "Si#4": 1.885}, "principal_axes": [{"axis": "-0.59 0.59 0.55", "force_constant_eV/Å²": 26.1, "own_wavenumber_cm⁻¹": 769, "quartiles_cm⁻¹": [850, 850, 850]}, {"axis": "-0.39 0.39 -0.83", "force_constant_eV/Å²": 22.2, "own_wavenumber_cm⁻¹": 710, "quartiles_cm⁻¹": [790, 790, 790]}, {"axis": "0.71 0.71 0.00", "force_constant_eV/Å²": 4.85, "own_wavenumber_cm⁻¹": 332, "quartiles_cm⁻¹": [290, 320, 350]}]}], "bonds_by_method_with_64_sites_and_one_k_point_Å": {"C#1–S#2": {"r²SCAN": 1.738, "HSE06": 1.733, "PBEsol": 1.735, "RPBE": 1.745}}, "host_crystal": {"primitive_cell_Å": ["0.0000 2.7221 -2.7221", "-2.7221 -2.7221 0.0000", "0.0000 2.7221 2.7221"], "supercell_matrices": {"216 sites": [[-3, -6, -3], [-3, 0, 3], [-3, 0, -3]], "64 sites": [[-2, -4, -2], [-2, 0, 2], [-2, 0, -2]]}}, "run_times": ["r²SCAN relaxation, force constants and local modes, in VASP, in the main cell (217 atoms): 14,847 s on 32 vCPUs (AMD EPYC).", "r²SCAN relaxation and displacements, in VASP, in the small cell (65 atoms): 490 s on 16 vCPUs (AMD EPYC).", "HSE06 relaxation and displacements, in VASP, in the small cell (65 atoms): 814 s on 32 vCPUs (AMD EPYC).", "PBEsol relaxation and displacements, in VASP, in the small cell (65 atoms): 280 s on 16 vCPUs (AMD EPYC).", "RPBE relaxation and displacements, in VASP, in the small cell (65 atoms): 300 s on 16 vCPUs (AMD EPYC).", "r²SCAN single point at another spin, in VASP, in the small cell (65 atoms): 63 s on 16 vCPUs (AMD EPYC)."]}